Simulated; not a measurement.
{"reaction": "MoF6 + HBr → MoBrF5 + HF", "what": "Protolysis in the gas: the Br of HBr takes the place of F on Mo, and that leaves with its H.", "about": "One reaction of two uncharged molecules in the gas. The first is a precursor for atomic layer or chemical vapour deposition, a fragment of one or the product of its earlier exchanges, and the other a co-reactant, etchant, by-product or radical that it may meet. Such reactions run where doses overlap, and are only analogues of those on a surface. The reaction was listed by rule, so the same pair may react faster in another way, and its molecules may never have been made. Each is taken as a monomer, though some, such as BH3 and many of Al's, dimerise. Formulas show which atoms are joined, and no multiple bonds.", "method": {"program": "PySCF 2.15.1, in Gaussian basis sets with density fitting. Elements beyond Kr have scalar-relativistic core potentials, and lighter ones no relativity.", "search": "The learned potential OrbMol-v2 searched each molecule's shapes, conformers and spins. It sought the path from random guesses with the bonds half made, and by drawing the free molecules together, and followed each saddle down on both sides. Isomers of one complex are taken to interconvert freely.", "structures": "The lowest few forms of each molecule and the lowest path's saddles were relaxed in ωB97X-D3(BJ), in def2-TZVP with def2-SVP on C and H. So were that path's intermediates, and the reactants' complex and the deepest one where the potential binds them by over 34 kJ/mol, in one whole spin. That functional also gave the harmonic vibrations (by finite differences), the dipoles, the Mayer bond orders and the Hirshfeld charges, whose free atoms are spherical, spin-restricted Hartree–Fock ones.", "energies": "Single points on those structures in def2-TZVPD, with no counterpoise correction. ωB97M-V is the main method, and each molecule has the spin that is lowest in it. Open shells are unrestricted, and so is a singlet saddle, pair's complex or molecule with a partly filled d shell, where ωB97X-D3(BJ) finds that lower. Those states were tested for stability only in that functional, from which the others start. The d⁰ molecules of Cr, Ru and Os were tested too, unless a doubt says otherwise, but are taken as open shells only where all four functionals prefer that by 8 kJ/mol or more, since exact exchange favours it. Other singlet molecules are restricted and untested. r²SCAN has no exact exchange, and usually puts barriers too low. Spin–orbit coupling is left out, but for the levels of free O, OH and halogen atoms, which are from separate first-order PBE0 runs in our DFT code.", "CCSD(T)": "On restricted Hartree–Fock orbitals with a frozen core, in def2-TZVPP, plus MP2's change on going to def2-QZVPP. It isn't extrapolated to a complete basis. Transition metals' outer s and p shells, and the d shells of Ga to Br and In to I, are correlated in these valence bases with no counterpoise correction, which overbinds their saddles and complexes (by up to 26 kJ/mol, or 39%, in a few tests in MP2).", "thermal_terms": "Ideal gases at 1 bar, of rigid rotors with unscaled harmonic vibrations, each in one conformer. The entropy of modes under about 100 cm⁻¹ is damped by Grimme's formula. All the methods share these terms.", "rates": "Transition-state theory from the free reactants over each saddle, with Eckart's tunnelling. That is in series with their meeting, as hard spheres 5 Å across, and with the products' parting, by detailed balance with such a meeting (or for a single product, with its falling apart at kT/h). They're forward rates, in the limit of high pressure, with any complex in a steady state. An error of 10 kJ/mol changes one eightfold at 300 °C. The shared entropies' error can be tenfold too, and isn't in the spread."}, "known_errors": ["Against measurements on small molecules, ωB97M-V missed three of our five marks. Its reaction enthalpies are off by 7 kJ/mol on average (8%) in 27 cases with no transition metal, which passed, and by 20 (24%) in 14 with one, which missed. Its 16 rates of abstraction are off threefold on average, which passed. Its 12 other rates are off twentyfold, and their changes between like cases by 106%, which missed. The worst are its only two of transition metals: Ti(NMe2)4 with NH3 is ten million times too slow, for no known reason, and Fe(CO)4 with H2, which changes spin, 20,000 times too fast. Its 20 activation energies are off by 7 kJ/mol (42%), which missed. In that order CCSD(T), which lacks that Ti case, is off by 6%, 16%, elevenfold, eightfold and 21%. Four more cases have no calculated rate. Nearly all the rates are of silanes and germanes, and none is of Mo, W, Ru, Rh or Ir, nor of an exchange between centres, a silylation, an addition to an oxo or a transfer of O.", "In 47 random cases with a rate, most of them small, a separate search from other random starts gave one over ten times higher in 1 (2%), by 300,000 times, and over ten times lower in 2.", "DFT refines only the potential's lowest saddle for a stage, unless that fails. "], "molecules": {"MoF6": {"spin": "singlet", "reacting_bonds": ["Mo–F 1.82 Å, order 0.97"], "charges_e": ["Mo +1.15"], "dipole_D": 0.0, "symmetry_number": 24}, "HBr": {"spin": "singlet", "reacting_bonds": ["H–Br 1.42 Å, order 0.99"], "dipole_D": 0.95, "symmetry_number": 1}, "MoBrF5": {"spin": "singlet", "reacting_bonds": ["Mo–Br 2.39 Å, order 1.25"], "charges_e": ["Mo +1.04"], "dipole_D": 1.39, "symmetry_number": 4}, "HF": {"spin": "singlet", "reacting_bonds": ["H–F 0.93 Å, order 0.97"], "dipole_D": 1.9, "symmetry_number": 1}}, "reaction_enthalpy_at_298_K_kJ_mol": {"ωB97M-V": 39.0, "PW6B95-D3(BJ)": 22.2, "PBE0-D3(BJ)": 22.6, "r²SCAN-D4": 30.8, "CCSD(T)": 23.4, "range": "16.8 kJ/mol, 61% of their mean size", "signs": "agree"}, "of_which_zero_point_kJ_mol": 4.0, "reaction_entropy_at_298_K_J_mol_K": 11.1, "ωB97M-V_reaction_free_energy_at_1_bar_kJ_mol": {"100 °C": 35.0, "200 °C": 34.0, "300 °C": 33.0, "400 °C": 32.0}, "paths": [{"whole_spin": "singlet", "tries": 192, "path": "The lowest found. A lower one may exist.", "stages": [{"saddle_between": "the reactants' complex and the products' complex, by descents in DFT", "imaginary_mode_cm-1": "698i", "enthalpy_over_the_free_reactants_at_298_K_kJ_mol": {"ωB97M-V": 94.6, "PW6B95-D3(BJ)": 87.0, "PBE0-D3(BJ)": 84.9, "r²SCAN-D4": 76.7, "CCSD(T)": 95.9, "range": "19.2 kJ/mol, 22% of their mean size", "signs": "agree"}, "of_which_zero_point_kJ_mol": 2.3, "entropy_at_298_K_J_mol_K": -135.1, "parting": ["Mo–F 2.04 Å, order 0.58", "H–Br 1.58 Å, order 0.62"], "forming": ["Mo–Br 2.82 Å, order 0.69", "H–F 1.27 Å, order 0.29"], "charge_on_the_first_reactants_atoms_e": -0.05, "structure_Å": "Mo 0.00 0.00 0.00; F -1.20 1.02 -0.92; F 0.10 -1.81 0.94; F -0.11 -1.05 -1.48; F 0.83 1.62 -0.04; F -0.46 0.44 1.69; F 1.76 -0.46 -0.04; Br -2.49 -1.29 0.38; H -1.17 -1.98 0.90"}]}], "rates": {"°C": [100, 200, 300, 400], "log10_rate_constant_cm3_per_molecule_and_s": {"ωB97M-V": [-26.6, -23.7, -21.7, -20.3], "PW6B95-D3(BJ)": [-25.5, -22.8, -21.0, -19.7], "PBE0-D3(BJ)": [-25.2, -22.6, -20.8, -19.6], "r²SCAN-D4": [-24.1, -21.7, -20.1, -18.9], "CCSD(T)": [-26.8, -23.8, -21.8, -20.4], "range": [2.7, 2.1, 1.7, 1.5]}, "ωB97M-V_log10_chance_per_collision": [-17.0, -14.2, -12.3, -10.9], "ωB97M-V_limited_at_300_°C_by": "a saddle", "ωB97M-V_tunnelling_factor_at_the_highest_saddle": [1.4, 1.2, 1.1, 1.1]}, "doubts": ["Some of these results are doubtful; see the notes after them."], "notes_on_the_results": {"doubts": ["On the potential the singlet saddle's descent towards the products stops in a strained form, about 24 kJ/mol over them. The way between the two wasn't sought, so the barrier may be higher."]}, "run_times": ["search over shapes, conformers and spins, with the learned potential OrbMol-v2, 4 runs (2 to 7 atoms): 12 to 33 s each on 4 vCPUs (AMD EPYC).", "ωB97X-D3(BJ) relaxations and vibrations, and single points in four functionals, in PySCF, 2 runs (7 atoms): 222 to 369 s each on 8 vCPUs (AMD EPYC, Intel Xeon).", "ωB97X-D3(BJ) relaxations and vibrations, and single points in four functionals, in PySCF, 2 runs (2 atoms): 10 s each on 4 vCPUs (AMD EPYC).", "search for a reaction's path, with the learned potential OrbMol-v2, 2 runs (9 atoms): 176 to 399 s each on 16 vCPUs (AMD EPYC).", "ωB97X-D3(BJ) saddle search and vibrations, and single points in four functionals, in PySCF (9 atoms): 3,160 s on 8 vCPUs (AMD EPYC).", "CCSD(T) in a triple-zeta basis, and MP2 in that and a quadruple-zeta one, in PySCF, 3 runs (7 to 9 atoms): 585 to 2,622 s each on 16 vCPUs (AMD EPYC).", "CCSD(T) in a triple-zeta basis, and MP2 in that and a quadruple-zeta one, in PySCF, 2 runs (2 atoms): 4 to 6 s each on 4 vCPUs (AMD EPYC)."]}